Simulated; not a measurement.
{"formula": "YMgGaGe2", "space_group": "P3m1", "property": "orbital make-up of the electronic states", "method": {"name": "r²SCAN, with Löwdin's projections of the states", "program": "our DFT code", "known_error": "In our tests on 61 crystals, our DFT code and VASP agreed within 0.05 eV on a centre and 1 point on a share nine times in ten, but another choice of orbitals often changes a share by 10 to 60% of itself, and typically moves a centre by 0.1 eV, or by 0.3 for an early metal's d and 0.7 for a metal's p."}, "notes": ["Our DFT code projects the states on free atoms' orbitals, made orthogonal by Löwdin's method, and our own script averages over energy, so counts and shares are approximate.", "A shell's centre is the mean energy of the middle 80% of its filled states, over all its element's atoms, and its marks are the means around their 10% and 90% points. Its count includes its share of the bonds, so a formally empty shell has one too.", "Energies are from the Fermi level, and states are counted down to −17 eV. A shell may have gaps between its marks, so its centre is a mean and needn't be a level. Weight in a distant band can pull a mark far out, and the centre too.", "Densities of states are of both spins, and are converged to about 5%, except beside narrow peaks and in dips. Those at the Fermi level are averaged over about 0.1 eV, so beside a steep edge they take in its tail.", "The rest of the states lies in shells that aren't named, such as most elements' outer s, or in no orbital, as between the atoms. Most metals' empty p shells aren't projected on, so their neighbours' counts and shares take in part of that weight.", "The d shell of Y is wide enough to take in part of the neighbours' states, so its weight in the filled states and at the Fermi level can be too high."], "structure": {"cell": {"a": 4.259, "c": 6.911}, "sites": [["Y", "1a", 0, 0, 0], ["Mg", "1b", "1/3", "2/3", 0.359], ["Ga", "1c", "2/3", "1/3", 0.6199], ["Ge", "1b", "1/3", "2/3", 0.7521], ["Ge", "1c", "2/3", "1/3", 0.2367]], "relaxed_in": "r²SCAN", "starting_structure": "a guess, made by putting other elements into another crystal's structure, and relaxing or resizing it with learned potentials"}, "values": {"filled_shells": {"Y 4d": {"electrons_per_atom": 2.0, "centre_eV": -2.97, "lower_mark_eV": -8.2, "upper_mark_eV": -1.1}, "Ga 4s": {"electrons_per_atom": 1.1, "centre_eV": -7.35, "lower_mark_eV": -10.8, "upper_mark_eV": -4.0}, "Ga 4p": {"electrons_per_atom": 2.1, "centre_eV": -4.42, "lower_mark_eV": -9.6, "upper_mark_eV": -1.8}, "Ge 4s": {"electrons_per_atom": 1.4, "centre_eV": -8.99, "lower_mark_eV": -10.6, "upper_mark_eV": -5.0}, "Ge 4p": {"electrons_per_atom": 3.4, "centre_eV": -2.77, "lower_mark_eV": -5.6, "upper_mark_eV": -1.2}}, "states_at_the_fermi_level_per_eV_per_atom": 0.12, "mean_states_per_eV_per_atom_in_ranges_from_the_fermi_level": {"−1.5 to 0 eV": 0.25, "−0.3 to 0 eV": 0.055, "0 to 0.3 eV": 0.2, "0 to 1.5 eV": 0.39}, "shares_at_the_fermi_level_percent": {"Y 4d": 41, "Ge 4p": 31, "Ga 4p": 7, "Ga 4s": 7, "Ge 4s": 3, "the rest": 11}, "states_at_the_fermi_level_per_eV_per_atom_of_its_element": {"Y 4d": 0.25, "Ga 4s": 0.041, "Ga 4p": 0.042, "Ge 4s": 0.009, "Ge 4p": 0.093}}, "ground_state": {"method": "r²SCAN", "program": "our DFT code", "energy_above_hull_meV_per_atom": 3, "magnetic_order": "none"}, "notes_on_the_results": {"notes": ["Within 1.5 eV of the Fermi level the density of states, per eV and atom and averaged over about 0.1 eV, is highest (0.64) at the lower end of that range. Within 1.5 eV of the Fermi level it is lowest (0.049) at −0.20 eV."]}, "run_times": {"this_property": ["Our DFT code, r²SCAN single point with density of states (5 atoms, 500 k-points, 3,240-point k-mesh for the density of states): 45 s on 4 vCPUs (AMD EPYC)."]}}